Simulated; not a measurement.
{"material": "I4₁/amd TbAsO₄(100) on P-3m1 Hf₂N₂S(0001)", "family": "junctions of semiconductors and insulators", "design": {"substrate": "Hf2N2S", "film": "TbAsO4", "fit": 1}, "method": "One abrupt interface between two stoichiometric slabs in vacuum, at 0 K, with the film strained to the substrate. Indices are on the axes of each space group's standard setting. Each crystal was relaxed beforehand in r²SCAN+rVV10 in VASP. The learned potential PET-MAD ranked its faces and endings, and with D3 chose the arrangement, and but for magnetic metals and some other magnets set the film's thinning and inner displacements and each slab's far face, which DFT holds as they are. r²SCAN+rVV10 in our DFT code (PAW, 480 eV, dipole correction) relaxed up to 6 Å on each side of the interface, and the same atoms of each slab alone, for up to three pairs of endings. The values are those of the pair with the highest work of separation less the cost of its two cuts, which is the potential's less what the bare slabs gain in DFT. Band edges are those of the unstrained bulk crystals in HSE06, plus any spin–orbit shift from r²SCAN in VASP, lined up by the atoms' potentials in each slab's middle, and followed to the interface along any field there.", "check_against_measurements": {"summary": "The valence offsets were compared with published measurements on 103 pairs, whatever face was measured, and the conduction offsets on 40, many of them derived from measured gaps. They were 0.91 and 0.93 eV off (root mean square). Half of the valence offsets were within 0.38 eV, but 19 missed by over 1 eV, and the worst by 3.9 eV. Sorted afterwards, those with a face that is said to be made neutral by a partly filled plane, or with a warning of a field, did no better than predicting no change, and those with a gap of over 6 eV were about 1.2 eV off. The work and the dipole are unchecked. About a fifth of the library was added after this comparison: most of its magnets, ordered alloys and semimetals, every crystal of over 24 atoms, and those with Pr, Nd or a noble gas.", "properties": {"valence offset": {"bar": "missed, with a mean error in a change of 0.92 eV, against a bar of 0.35 and 1.76 for predicting no change", "least_change_taken_as_resolved": "0.95 eV"}, "conduction offset": {"bar": "missed, with a mean error in a change of 0.70 eV, against a bar of 0.35 and 1.42 for predicting no change", "least_change_taken_as_resolved": "0.95 eV"}}}, "known_limit": "Where our DFT code holds a lanthanide's 4f shell in the core, it uses pslibrary's PAW files with an added f projector. That projector was set by agreement with VASP, so a repeat in VASP isn't wholly independent.", "warnings": ["The 4f electrons of Tb are held in the core, as for a trivalent atom, by pslibrary's PAW files with an added f projector that was set by agreement with VASP.", "Nothing tests how far the two crystals would react in time, or whether this interface could be grown. Other faces, endings or oxygen contents can give very different values."], "substrate": {"formula": "Hf2N2S", "space_group": "P-3m1", "lattice_lengths_A": [3.571, 3.571, 6.394], "face": "(0001)", "cells_in_the_ending": 1, "outer_planes_before_relaxing": "N, Hf at 0.4 Å, S at 2.3 Å", "on_the_relaxed_bare_face": "each element's outermost atom lies at a depth of 0.0 Å for N, 0.5 Å for Hf and 2.4 Å for S", "hse06_gap_eV": 1.75, "r2scan_rvv10_gap_without_spin_orbit_coupling_eV": 1.18, "spin_orbit_coupling_included": true, "bare_ionisation_energy_eV": 6.05, "bare_electron_affinity_eV": 4.3}, "film": {"formula": "TbAsO4", "space_group": "I4_1/amd", "lattice_lengths_A": [7.066, 7.066, 6.319], "face": "(100)", "cells_in_the_ending": 1, "outer_planes_before_relaxing": "O₂, Tb₂As₂O₄ at 1.3 Å, O₂ at 2.6 Å", "on_the_relaxed_bare_face": "each element's outermost atom lies at a depth of 0.0 Å for O, 1.2 Å for As and 1.3 Å for Tb", "note": "The lattice lengths are the unstrained crystal's, and the bare levels the strained film's.", "hse06_gap_eV": 6.0, "r2scan_rvv10_gap_without_spin_orbit_coupling_eV": 4.71, "spin_orbit_coupling_included": true, "bare_ionisation_energy_eV": 9.09, "bare_electron_affinity_eV": 3.09}, "fit": "1 cell of TbAsO₄(100) on 4 of Hf₂N₂S(0001), with [001] along [1-100], in 44.2 Å² and 152 atoms; the film is strained by +1.1% and −2.1% in the plane and +0.8% along its normal", "values": {"valence_offset_eV": -3.46, "conduction_offset_eV": 0.79, "work_of_separation_J_per_m2": 1.17, "shortest_distance_across_A": 2.12, "interface_dipole_eV": -0.43, "alignment": "straddling (type I), with the lower conduction edge in Hf₂N₂S and the higher valence edge in Hf₂N₂S"}, "standard_errors": {}, "definitions": {"valence_offset_eV": "The film's valence edge less the substrate's.", "conduction_offset_eV": "The film's conduction edge less the substrate's.", "work_of_separation_J_per_m2": "The energy to part the interface into two relaxed slabs, with the film still strained.", "shortest_distance_across_A": "The shortest distance between an atom of the substrate and one of the film.", "interface_dipole_eV": "How far joining raises the film's levels against the substrate's, from where a common vacuum level puts them."}, "search": ["the learned potential PET-MAD, with D3's dispersion, relaxed 32 placings, and has a work of separation of 1.10 J/m² for this one", "Hf₂N₂S ends, before relaxing and in one cell of its face, in N, Hf at 0.4 Å, S at 2.3 Å", "TbAsO₄ ends, before relaxing and in one cell of its face, in O₂, Tb₂As₂O₄ at 1.3 Å, O₂ at 2.6 Å", "the potential has no spin, and was given Y in place of Tb"], "other_endings": [], "bonding": "shortest distance across 2.12 Å (O–Hf, the film's atom first); contacts within 1.17 times their covalent radii and 0.7 Å of both atoms' shortest: O–Hf 4.5 per nm² at 2.12–2.15 Å, Tb–N 2.3 per nm² at 2.64 Å", "structure": {"cell_A": [[0.0, 6.185, 0.0], [-7.142, 0.0, 0.0], [0.0, 0.0, 60.48]], "symbols": "N Hf S Hf N N Hf S Hf N N Hf S Hf N N Hf S Hf N N Hf S Hf N N Hf S Hf N N Hf S Hf N N Hf S Hf N N Hf S Hf N N Hf S Hf N N Hf S Hf N N Hf S Hf N N Hf S Hf N N Hf S Hf N N Hf S Hf N N Hf S Hf N O O Tb Tb As As O O O O O O O O Tb Tb As As O O O O O O O O Tb Tb As As O O O O O O O O Tb Tb As As O O O O O O O O Tb Tb As As O O O O O O O O Tb Tb As As O O O O O O", "substrate_atoms": 80, "positions_from_the_learned_potential_A": [[-3.57, 2.06, 7.27], [-1.79, 1.03, 7.8], [-3.57, 0.0, 9.7], [-3.57, 2.06, 11.58], [-1.79, 1.03, 12.03], [-3.57, 2.06, 13.75], [-1.79, 1.03, 14.2], [-3.57, -0.0, 16.09], [-3.57, 2.06, 17.98], [-1.79, 1.03, 18.43], [-3.57, 2.06, 20.15], [-1.79, 1.03, 20.59], [-3.57, -0.0, 22.48], [-3.57, 2.06, 24.38], [-1.79, 1.03, 24.82], [-3.57, 2.05, 26.52], [-1.78, 1.04, 27.0], [-3.58, 6.18, 28.91], [-3.58, 2.09, 30.66], [-1.79, 1.14, 31.38], [-5.36, 5.16, 7.27], [-3.57, 4.12, 7.8], [-5.35, 3.1, 9.7], [-5.36, 5.15, 11.58], [-3.57, 4.12, 12.03], [-5.36, 5.15, 13.75], [-3.57, 4.12, 14.2], [-5.36, 3.09, 16.09], [-5.36, 5.15, 17.98], [-3.57, 4.12, 18.43], [-5.36, 5.15, 20.15], [-3.57, 4.12, 20.59], [-5.36, 3.09, 22.48], [-5.36, 5.15, 24.38], [-3.57, 4.12, 24.82], [-5.36, 5.16, 26.53], [-3.57, 4.12, 26.99], [-5.36, 3.07, 28.8], [-5.36, 5.17, 30.88], [-3.59, 4.07, 31.14], [-0.0, 2.06, 7.27], [-5.36, 1.03, 7.8], [-7.14, 0.0, 9.7], [-0.0, 2.06, 11.58], [-5.36, 1.03, 12.03], [-7.14, 2.06, 13.75], [-5.36, 1.03, 14.2], [0.0, 0.0, 16.09], [-7.14, 2.06, 17.98], [-5.36, 1.03, 18.43], [-7.14, 2.06, 20.15], [-5.36, 1.03, 20.59], [0.0, 0.0, 22.48], [-7.14, 2.06, 24.38], [-5.36, 1.03, 24.82], [-0.0, 2.05, 26.52], [-5.36, 1.03, 27.0], [-7.14, 6.18, 28.91], [-7.14, 2.09, 30.66], [-5.36, 1.19, 31.43], [-1.79, 5.16, 7.27], [-0.0, 4.12, 7.8], [-1.78, 3.1, 9.7], [-1.79, 5.15, 11.58], [-0.0, 4.12, 12.03], [-1.79, 5.15, 13.75], [-0.0, 4.12, 14.2], [-1.79, 3.09, 16.09], [-1.79, 5.15, 17.98], [-0.0, 4.12, 18.43], [-1.79, 5.15, 20.15], [-0.0, 4.12, 20.59], [-1.79, 3.09, 22.48], [-1.79, 5.15, 24.38], [-0.0, 4.12, 24.82], [-1.79, 5.16, 26.53], [-0.0, 4.12, 26.99], [-1.79, 3.09, 28.81], [-1.79, 5.17, 30.9], [-7.13, 4.07, 31.14], [-5.36, 1.5, 53.21], [-1.79, 2.28, 53.21], [-1.79, 4.14, 51.86], [-5.36, 5.82, 51.87], [-5.36, 2.66, 52.02], [-1.79, 1.12, 52.02], [-6.63, 3.8, 52.03], [-0.52, 6.17, 52.03], [-4.09, 3.8, 52.03], [-3.06, 6.17, 52.03], [-1.79, 2.12, 50.63], [-5.36, 1.65, 50.63], [-1.79, 4.66, 49.68], [-5.36, 5.3, 49.67], [-5.36, 1.13, 48.4], [-1.79, 2.65, 48.4], [-1.79, 5.76, 48.39], [-5.35, 4.21, 48.39], [-3.09, 0.65, 48.39], [-4.06, 3.13, 48.4], [-0.49, 0.64, 48.39], [-6.66, 3.14, 48.39], [-5.33, 5.29, 47.11], [-1.81, 4.68, 47.11], [-5.38, 1.59, 46.15], [-1.76, 2.19, 46.15], [-1.78, 4.21, 44.84], [-5.37, 5.76, 44.85], [-5.35, 2.66, 44.84], [-1.8, 1.12, 44.85], [-6.64, 3.74, 44.84], [-0.51, 0.04, 44.85], [-4.05, 3.75, 44.85], [-3.1, 0.04, 44.85], [-1.76, 2.19, 43.54], [-5.38, 1.59, 43.54], [-1.81, 4.68, 42.59], [-5.33, 5.29, 42.58], [-5.35, 1.12, 41.28], [-1.8, 2.66, 41.28], [-1.78, 5.76, 41.28], [-5.37, 4.21, 41.28], [-3.07, 0.65, 41.28], [-4.08, 3.13, 41.29], [-0.48, 0.65, 41.28], [-6.67, 3.13, 41.29], [-5.33, 5.29, 39.98], [-1.81, 4.68, 39.98], [-5.38, 1.59, 39.02], [-1.76, 2.19, 39.02], [-1.79, 4.21, 37.78], [-5.36, 5.76, 37.76], [-5.36, 2.66, 37.72], [-1.78, 1.11, 37.74], [-6.65, 3.75, 37.71], [-0.49, 0.03, 37.71], [-4.06, 3.73, 37.72], [-3.08, 0.05, 37.73], [-1.79, 2.21, 36.45], [-5.36, 1.58, 36.42], [-1.79, 4.66, 35.53], [-5.35, 5.26, 35.5], [-5.36, 1.07, 34.13], [-1.79, 2.69, 34.24], [-1.79, 5.81, 34.3], [-5.35, 4.14, 34.25], [-3.08, 0.7, 34.29], [-4.06, 3.07, 34.18], [-0.49, 0.7, 34.29], [-6.65, 3.07, 34.18], [-5.36, 5.27, 33.0], [-1.78, 4.74, 33.01]], "relaxed_positions_A": [[-3.57, 2.06, 7.27], [-1.79, 1.03, 7.8], [-3.57, 0.0, 9.7], [-3.57, 2.06, 11.58], [-1.79, 1.03, 12.03], [-3.57, 2.06, 13.75], [-1.79, 1.03, 14.2], [-3.57, 0.0, 16.09], [-3.57, 2.06, 17.98], [-1.79, 1.03, 18.43], [-3.57, 2.06, 20.15], [-1.79, 1.03, 20.59], [-3.57, 0.0, 22.48], [-3.57, 2.06, 24.38], [-1.79, 1.03, 24.82], [-3.57, 2.06, 26.53], [-1.79, 1.04, 26.99], [-3.57, 6.18, 28.94], [-3.58, 2.09, 30.68], [-1.79, 1.16, 31.42], [-5.36, 5.16, 7.27], [-3.57, 4.12, 7.8], [-5.35, 3.1, 9.7], [-5.36, 5.15, 11.58], [-3.57, 4.12, 12.03], [-5.36, 5.15, 13.75], [-3.57, 4.12, 14.2], [-5.36, 3.09, 16.09], [-5.36, 5.15, 17.98], [-3.57, 4.12, 18.43], [-5.36, 5.15, 20.15], [-3.57, 4.12, 20.59], [-5.36, 3.09, 22.48], [-5.36, 5.15, 24.38], [-3.57, 4.12, 24.82], [-5.36, 5.16, 26.55], [-3.57, 4.12, 26.98], [-5.36, 3.07, 28.83], [-5.36, 5.15, 30.88], [-3.58, 4.07, 31.17], [-0.0, 2.06, 7.27], [-5.36, 1.03, 7.8], [-7.14, 0.0, 9.7], [-0.0, 2.06, 11.58], [-5.36, 1.03, 12.03], [-7.14, 2.06, 13.75], [-5.36, 1.03, 14.2], [0.0, 0.0, 16.09], [-7.14, 2.06, 17.98], [-5.36, 1.03, 18.43], [-7.14, 2.06, 20.15], [-5.36, 1.03, 20.59], [0.0, 0.0, 22.48], [-7.14, 2.06, 24.38], [-5.36, 1.03, 24.82], [-0.0, 2.06, 26.53], [-5.36, 1.04, 26.98], [-7.14, 6.18, 28.94], [-7.14, 2.09, 30.68], [-5.36, 1.19, 31.46], [-1.79, 5.16, 7.27], [-0.0, 4.12, 7.8], [-1.78, 3.1, 9.7], [-1.79, 5.15, 11.58], [0.0, 4.12, 12.03], [-1.79, 5.15, 13.75], [0.0, 4.12, 14.2], [-1.79, 3.09, 16.09], [-1.79, 5.15, 17.98], [0.0, 4.12, 18.43], [-1.79, 5.15, 20.15], [0.0, 4.12, 20.59], [-1.79, 3.09, 22.48], [-1.79, 5.15, 24.38], [0.0, 4.12, 24.82], [-1.79, 5.16, 26.55], [-0.0, 4.12, 26.98], [-1.79, 3.09, 28.84], [-1.79, 5.16, 30.9], [-7.13, 4.07, 31.17], [-5.36, 1.5, 53.22], [-1.79, 2.28, 53.22], [-1.79, 4.14, 51.88], [-5.36, 5.82, 51.88], [-5.36, 2.66, 52.04], [-1.79, 1.12, 52.04], [-6.63, 3.8, 52.04], [-0.52, 6.17, 52.04], [-4.09, 3.79, 52.04], [-3.06, 6.17, 52.04], [-1.79, 2.12, 50.65], [-5.36, 1.65, 50.65], [-1.79, 4.66, 49.69], [-5.35, 5.3, 49.69], [-5.36, 1.13, 48.42], [-1.79, 2.65, 48.42], [-1.79, 5.76, 48.41], [-5.35, 4.21, 48.41], [-3.08, 0.65, 48.41], [-4.06, 3.13, 48.41], [-0.49, 0.64, 48.4], [-6.66, 3.14, 48.4], [-5.33, 5.28, 47.12], [-1.81, 4.68, 47.12], [-5.38, 1.59, 46.16], [-1.76, 2.19, 46.16], [-1.78, 4.21, 44.86], [-5.37, 5.76, 44.86], [-5.35, 2.66, 44.86], [-1.79, 1.12, 44.86], [-6.64, 3.74, 44.86], [-0.5, 0.04, 44.86], [-4.05, 3.74, 44.86], [-3.09, 0.03, 44.86], [-1.76, 2.19, 43.56], [-5.38, 1.58, 43.56], [-1.81, 4.68, 42.6], [-5.33, 5.29, 42.6], [-5.35, 1.12, 41.3], [-1.8, 2.66, 41.3], [-1.78, 5.76, 41.3], [-5.37, 4.21, 41.3], [-3.07, 0.65, 41.3], [-4.08, 3.13, 41.3], [-0.48, 0.65, 41.3], [-6.66, 3.13, 41.3], [-5.33, 5.28, 40.0], [-1.81, 4.68, 40.0], [-5.38, 1.59, 39.04], [-1.76, 2.19, 39.04], [-1.79, 4.2, 37.77], [-5.36, 5.76, 37.75], [-5.36, 2.66, 37.73], [-1.78, 1.12, 37.74], [-6.65, 3.74, 37.74], [-0.49, 0.04, 37.74], [-4.06, 3.73, 37.75], [-3.08, 0.05, 37.75], [-1.78, 2.21, 36.46], [-5.36, 1.58, 36.44], [-1.79, 4.66, 35.53], [-5.35, 5.25, 35.5], [-5.36, 1.07, 34.1], [-1.79, 2.68, 34.2], [-1.79, 5.81, 34.3], [-5.36, 4.14, 34.25], [-3.08, 0.69, 34.31], [-4.06, 3.07, 34.2], [-0.49, 0.69, 34.32], [-6.65, 3.07, 34.2], [-5.36, 5.25, 32.99], [-1.78, 4.75, 33.0]], "largest_force_eV_per_A": 0.011}, "run_times": ["structure search with the learned potential PET-MAD and D3 (152 atoms): 300 s on 16 vCPUs (AMD EPYC).", "r²SCAN+rVV10 potentials and edges of a bulk crystal in our DFT code, 2 runs (5 to 12 atoms): 5 to 10 s each on 16 vCPUs (AMD EPYC).", "HSE06 band edges of a bulk crystal in our DFT code (5 atoms): 7 s on 16 vCPUs (AMD EPYC).", "HSE06 band edges of a bulk crystal in our DFT code (12 atoms): 72 s on 16 vCPUs (AMD EPYC).", "r²SCAN+rVV10 relaxation of a slab in our DFT code, 3 runs (72 to 152 atoms): 62 to 820 s each on 16 vCPUs (AMD EPYC).", "r²SCAN+rVV10 single point of a slab in our DFT code, 3 runs (72 to 152 atoms): 40 to 356 s each on 16 vCPUs (AMD EPYC)."]}